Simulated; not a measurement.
{"formula": "Sc2MnSn2", "space_group": "C2/m", "property": "plasma frequency and Fermi velocity", "method": {"name": "r²SCAN", "program": "The DFT code and BoltzTraP2 26.3.1", "known_error": "In our tests on 28 metals, its plasma frequencies missed the measured ones by 13% in the median and were mostly too high, most of all in the magnets Fe and FeSn, at 1.7 and 2.6 times the measured."}, "notes": ["BoltzTraP2 interpolated the bands from 850 irreducible k-points. The sums over the Fermi surface are at 300 K, without spin–orbit coupling. The plasma frequency is Drude's, unscreened. All electrons are taken to have one mean free path λ, which isn't calculated. Correlations that make electrons heavier are left out.", "These are the figures of the magnetic order that is given, and can change much with that order.", "The remaining notes are on the crystal's structure and ground state.", "r²SCAN can give a metal moments that are too large, or that the real one lacks, and can choose the wrong order."], "values": {"plasma_frequency_eV": 1.42, "rms_fermi_velocity_1e5_m_per_s": 1.94, "resistivity_times_mean_free_path_1e-16_ohm_m2": 56.8, "lowest_plasma_frequency_eV": 1.16, "highest_plasma_frequency_eV": 1.7, "resistivity_times_mean_free_path_along_best_axis_1e-16_ohm_m2": 39.8, "resistivity_times_mean_free_path_along_worst_axis_1e-16_ohm_m2": 83.7}, "structure": {"cell": {"a": 10.898, "b": 4.382, "c": 10.277, "beta": 116.11}, "sites": [["Sc", "4i", 0.0016, 0, 0.1707], ["Sc", "4i", 0.1766, 0, 0.6085], ["Mn", "4i", 0.2896, 0, 0.1571], ["Sn", "4i", 0.3532, 0, 0.9259], ["Sn", "4i", 0.4581, 0, 0.6152]], "relaxed_in": "r²SCAN", "starting_structure": "a guess, made by putting other elements into a known structure and scaling its cell"}, "ground_state": {"method": "r²SCAN", "program": "dft", "energy_above_hull_meV_per_atom": 60, "magnetic_order": "antiferromagnetic"}, "notes_on_the_results": {"notes": ["The plasma frequency is 1.70 eV at 9° from [10−1], 1.35 at 5° from [101] and 1.16 along b, with a root mean square of 1.42. On their own k-mesh, these sums have 0.45 states per eV and atom at the Fermi level.", "The resistivity times λ is 39.8 × 10⁻¹⁶ Ω m² at 15° from c, 63.6 at 15° from the normal to the bc plane and 83.7 along b, with a harmonic mean of 56.8."]}, "run_times": {"this_property": ["r²SCAN single point with band energies, 5 runs (10 atoms, 480 k-points, spin-polarised): from 48 s (bands at 128 k-points) to 84 s (bands at 320 k-points) on 16 vCPUs (AMD EPYC), summing to 5.7 min.", "BoltzTraP2, band interpolation and Boltzmann transport, 3 runs (10 atoms, 12 bands): from 4 s (128 irreducible k-points) to 6 s (850 irreducible k-points) on 4 vCPUs (AMD EPYC), summing to 14 s.", "Together these used 91 vCPU-minutes."]}}